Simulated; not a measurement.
{"material": "amorphous Sb₁₈As₉S₇₃", "family": "chalcogenide glasses", "design": {"Ge": 0, "As": 9, "Sb": 18, "Si": 0, "Ga": 0, "chalcogens": {"S": 100}}, "nominal_atomic_percent": {"Sb": 18, "As": 9, "S": 73.0}, "method": "One small cell of this glass. Two learned potentials were used, both NEPs fitted to r²SCAN-D3. The second is the first, fitted further with 1,739 structures of Sb with S, Se or Te. The second quenched this cell from the melt, at the density of its own larger glasses. The first's quench, which is also among the runs, only gave the glass's own record its density. r²SCAN-D3 in the DFT code relaxed the atoms without spin, with the volume held, and HSE06 was run on the result. A gap lies between a cell's highest filled and lowest empty levels at Γ. The gap without tail states leaves about four orbitals per hundred atoms out of each band. The formation energy is from the elements' crystals, with no correction. The quench is many orders of magnitude faster than any real melt's, and the glass has no hydrogen or pores, so a deposited film may be denser or lighter. This composition may crystallise or unmix when it is really melted. The potentials' structures are approximate, which can leave the gaps a little too narrow, and the second's haven't been compared with measurements. No glass with Sb and without Ge was compared with measurements.", "check_against_measurements": "None of these values has been checked against measurements.", "atoms_in_the_cell": {"As": 7, "S": 60, "Sb": 15}, "shows_crystalline_order": false, "formation_energy_ev_per_atom": -0.075, "r2scan_gap_ev": null, "r2scan_gap_without_tail_states_ev": 1.946, "hse06_gap_ev": null, "hse06_gap_without_tail_states_ev": 2.538, "relaxation": {"converged": true, "largest_force_left_ev_per_angstrom": 0.042}, "structure_from_the_learned_potential": {"cubic_cell_side_angstrom": 13.076, "positions_angstrom": {"As": [[3.351, 12.01, 10.944], [8.963, 9.203, 8.088], [2.517, 1.986, 1.433], [7.945, 9.324, 12.437], [2.418, 7.426, 4.493], [8.566, 0.166, 3.8], [3.968, 5.058, 0.825]], "S": [[7.702, 12.406, 7.919], [1.053, 8.461, 1.91], [12.51, 3.488, 8.095], [7.164, 7.915, 7.378], [5.473, 12.955, 10.63], [12.23, 3.698, 6.053], [1.937, 3.162, 3.265], [2.817, 5.407, 5.688], [6.797, 12.539, 6.116], [9.035, 6.363, 3.807], [4.996, 11.236, 3.189], [6.855, 7.351, 12.965], [9.049, 2.144, 4.815], [1.394, 10.985, 0.06], [0.474, 1.072, 1.14], [6.726, 9.836, 10.449], [1.963, 0.707, 10.873], [1.465, 3.547, 8.288], [10.38, 7.47, 0.54], [0.585, 5.93, 11.142], [2.015, 11.337, 8.094], [9.335, 0.648, 11.406], [10.317, 0.137, 2.27], [1.398, 9.755, 11.466], [3.352, 6.728, 12.589], [10.691, 11.744, 5.588], [0.272, 0.403, 4.723], [11.653, 10.573, 9.062], [11.424, 11.405, 12.455], [12.752, 6.779, 9.481], [6.456, 5.014, 5.694], [4.328, 5.469, 8.675], [3.816, 6.573, 7.044], [3.263, 11.842, 0.149], [2.217, 1.779, 7.549], [4.957, 0.308, 6.391], [11.749, 0.361, 6.034], [10.221, 4.712, 11.192], [7.037, 1.052, 2.366], [4.454, 7.518, 3.423], [9.551, 11.713, 11.651], [1.485, 9.699, 3.463], [5.632, 2.338, 12.683], [8.55, 1.219, 8.248], [12.169, 5.714, 5.678], [4.797, 9.376, 10.939], [9.591, 9.806, 2.906], [1.192, 7.824, 8.606], [6.887, 10.561, 0.766], [2.464, 3.667, 12.954], [5.802, 3.772, 4.203], [4.287, 9.821, 6.254], [5.2, 1.865, 10.692], [10.401, 8.47, 6.428], [5.897, 4.359, 12.753], [9.427, 7.688, 9.724], [12.174, 4.51, 0.983], [7.804, 4.536, 8.955], [10.119, 1.02, 9.533], [1.35, 6.567, 2.698]], "Sb": [[11.961, 9.328, 11.179], [5.874, 3.688, 7.747], [10.905, 7.745, 2.939], [11.513, 11.292, 3.235], [9.834, 5.1, 0.482], [0.704, 0.2, 8.793], [0.2, 9.762, 7.366], [9.743, 6.099, 6.176], [7.875, 3.284, 2.976], [12.447, 3.803, 11.707], [3.47, 11.795, 5.043], [12.674, 2.295, 3.158], [5.849, 9.296, 4.464], [4.743, 8.642, 0.335], [7.043, 6.813, 9.626]]}}, "structure_relaxed_by_dft": {"cubic_cell_side_angstrom": 13.076, "positions_angstrom": {"As": [[3.101, 12.126, 10.807], [9.147, 8.961, 7.942], [2.819, 2.131, 1.768], [7.931, 9.626, 12.339], [3.037, 7.394, 4.668], [8.68, 0.382, 3.638], [4.244, 5.151, 0.593]], "S": [[6.925, 11.852, 7.302], [1.346, 8.789, 2.532], [12.062, 3.92, 8.425], [7.349, 7.789, 7.116], [5.169, 13.057, 10.319], [11.545, 3.463, 6.537], [2.089, 3.445, 3.469], [2.799, 5.541, 5.941], [6.209, 12.755, 5.532], [8.815, 6.751, 3.676], [4.186, 10.907, 3.121], [7.001, 7.6, 12.778], [8.83, 2.323, 4.81], [1.383, 11.311, 0.368], [0.762, 1.255, 1.285], [6.845, 9.762, 10.22], [1.803, 0.872, 10.794], [1.115, 3.664, 8.602], [10.392, 7.307, 0.567], [0.47, 6.31, 12.179], [1.948, 11.444, 7.975], [10.093, 1.079, 10.133], [10.436, 0.665, 2.156], [1.158, 9.59, 12.276], [3.959, 6.398, 11.92], [11.189, 11.525, 5.1], [0.928, 0.143, 4.63], [11.742, 10.342, 9.139], [11.797, 12.256, 12.253], [12.711, 7.136, 10.532], [6.338, 4.904, 5.645], [4.313, 4.645, 8.655], [3.929, 6.292, 7.571], [3.296, 11.961, 0.01], [1.567, 2.087, 7.427], [4.314, 0.288, 5.852], [12.429, 12.996, 5.84], [10.389, 4.294, 11.663], [7.009, 1.038, 2.264], [5.043, 7.298, 3.612], [9.877, 12.72, 11.612], [0.791, 9.782, 4.185], [5.905, 2.05, 12.554], [7.698, 0.201, 8.48], [11.861, 5.08, 5.263], [4.838, 9.548, 10.593], [9.741, 10.169, 2.389], [1.243, 7.528, 9.213], [6.486, 10.752, 0.427], [2.754, 3.554, 13.049], [5.322, 3.587, 4.408], [4.456, 9.725, 6.394], [5.041, 1.964, 10.575], [10.701, 8.194, 6.435], [6.276, 3.987, 12.9], [9.487, 7.51, 9.676], [12.326, 4.473, 1.538], [8.037, 4.494, 8.892], [9.823, 0.304, 8.267], [1.559, 6.771, 3.04]], "Sb": [[11.843, 9.794, 11.584], [6.298, 3.399, 7.626], [10.788, 7.991, 2.901], [11.683, 11.669, 2.615], [9.89, 4.947, 0.861], [0.508, 0.234, 8.807], [0.399, 9.361, 7.765], [9.595, 6.042, 5.924], [7.365, 3.336, 3.073], [12.787, 3.895, 12.196], [2.96, 11.296, 5.2], [12.91, 2.499, 3.206], [5.833, 9.537, 4.34], [4.805, 8.722, 12.99], [7.126, 6.784, 9.456]]}}, "notes_on_the_results": {"why_null": "Values of r2scan_gap_ev and hse06_gap_ev that aren't known to be sound are left out."}, "run_times": ["the first learned potential's quench at 0.5 K/ps in LAMMPS, 4 melts to a run, 4 runs (400 atoms): 5,301 to 6,428 s each on 4 vCPUs (AMD EPYC).", "the second learned potential's quench at 0.5 K/ps in LAMMPS, 16 melts to a run: 8,603 s on 16 vCPUs (AMD EPYC).", "the second learned potential's quench of small cells in LAMMPS, 6 cells to a run: 139 s on 8 vCPUs (AMD EPYC).", "r²SCAN-D3 relaxation of the atoms in the DFT code, 6 cells to a run: 548 s on 16 vCPUs (Intel Xeon).", "HSE06 single point, 6 cells to a run: 237 s on 16 vCPUs (Intel Xeon).", "r²SCAN-D3 single point, 6 cells to a run: 95 s on 16 vCPUs (AMD EPYC)."]}